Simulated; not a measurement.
{"series": "The ideal strength of diamond-cubic Ge in shear on (1 1 1) along [1 1 -2], by its share of Si on Ge sites", "what_changes": "the guest's share, in an ordered cell", "about": "These values are gathered from the members' own records, and the series may have further members that aren't given here. A pair of members is compared in the methods that have both. The methods disagree on it if two put it in opposite orders, each by more than any stated margin, and it's otherwise too close to tell if one is within that margin. Signs are counted likewise. A percentage is null where the mean size is within the margin. Agreement between methods doesn't show that they're right.", "quantities": [{"quantity": "the peak stress, in GPa", "methods_and_checks": ["The ideal strength is the first peak of the true stress against the engineering strain, along a path that keeps the cell's periodicity and the symmetry that the load leaves. It is an upper bound for a crystal with no defects, and real ones usually fail far below it. But where a guest's first peak comes at under 65% of the strain of the pure host's, its path is followed on, and a clearly higher peak is given in its place, unless the cell keeps a strain of over 5% along the load, or a change in energy of over 0.2 eV, once it's unloaded from there. Each functional followed its own path in VASP 6.6.1 (a patched build), but any value of HSE06's is an estimate from a single point. Earlier instabilities were tested only in the pure host. Values of this sort haven't been checked against measurements."], "members": [{"member": "1 of 16 Ge sites", "note": "HSE06's estimate is rough, since on its coarser k-mesh the same estimate of r²SCAN's own stress is 26% off.", "r2SCAN": 6.4, "PBEsol": 4.84, "RPBE": 5.06, "HSE06": 7.36}, {"member": "1 of 8 Ge sites", "note": "HSE06's estimate is rough, since on its coarser k-mesh the same estimate of r²SCAN's own stress is 21% off.", "r2SCAN": 6.62, "PBEsol": 4.97, "RPBE": 5.24, "HSE06": 7.16}, {"member": "1 of 2 Ge sites", "note": "HSE06's estimate is rough, since on its coarser k-mesh the same estimate of r²SCAN's own stress is 13% off.", "r2SCAN": 8.02, "PBEsol": 5.96, "RPBE": 6.55, "HSE06": 7.82}], "agreement": {"margin": 0.2, "all methods": {"on_each_member's_sign": {"agree": 3, "disagree": 0}, "on_each_pair's_order": {"agree": 2, "disagree": 0, "too_close_to_tell": 1}}, "PBEsol against r2SCAN": {"on_each_member's_sign": {"agree": 3, "disagree": 0}, "on_each_pair's_order": {"agree": 2, "disagree": 0, "too_close_to_tell": 1}, "mean_difference": -1.76, "mean_absolute_difference_as_percent_of_the_mean_size": 25.0, "mean_absolute_difference_in_changes_between_members_as_percent_of_their_mean_size": 30.9}, "RPBE against r2SCAN": {"on_each_member's_sign": {"agree": 3, "disagree": 0}, "on_each_pair's_order": {"agree": 2, "disagree": 0, "too_close_to_tell": 1}, "mean_difference": -1.4, "mean_absolute_difference_as_percent_of_the_mean_size": 19.9, "mean_absolute_difference_in_changes_between_members_as_percent_of_their_mean_size": 8.0}, "HSE06 against r2SCAN": {"on_each_member's_sign": {"agree": 3, "disagree": 0}, "on_each_pair's_order": {"agree": 2, "disagree": 0, "too_close_to_tell": 1}, "mean_difference": 0.433, "mean_absolute_difference_as_percent_of_the_mean_size": 8.1, "mean_absolute_difference_in_changes_between_members_as_percent_of_their_mean_size": 71.6}}}, {"quantity": "the peak stress's change from the pure host's, in per cent", "methods_and_checks": ["The ideal strength is the first peak of the true stress against the engineering strain, along a path that keeps the cell's periodicity and the symmetry that the load leaves. It is an upper bound for a crystal with no defects, and real ones usually fail far below it. But where a guest's first peak comes at under 65% of the strain of the pure host's, its path is followed on, and a clearly higher peak is given in its place, unless the cell keeps a strain of over 5% along the load, or a change in energy of over 0.2 eV, once it's unloaded from there. Each functional followed its own path in VASP 6.6.1 (a patched build), but any value of HSE06's is an estimate from a single point. Earlier instabilities were tested only in the pure host. Values of this sort haven't been checked against measurements."], "members": [{"member": "1 of 16 Ge sites", "note": "HSE06's estimate is rough, since on its coarser k-mesh the same estimate of r²SCAN's own stress is 26% off.", "r2SCAN": 3.4, "PBEsol": 2.3, "RPBE": 2.5}, {"member": "1 of 8 Ge sites", "note": "HSE06's estimate is rough, since on its coarser k-mesh the same estimate of r²SCAN's own stress is 21% off.", "r2SCAN": 6.6, "PBEsol": 4.6, "RPBE": 6.2}, {"member": "1 of 2 Ge sites", "note": "HSE06's estimate is rough, since on its coarser k-mesh the same estimate of r²SCAN's own stress is 13% off.", "r2SCAN": 29.6, "PBEsol": 26.0, "RPBE": 32.6}], "agreement": {"margin": 2.0, "all methods": {"on_each_member's_sign": {"agree": 3, "disagree": 0}, "on_each_pair's_order": {"agree": 3, "disagree": 0}}, "PBEsol against r2SCAN": {"on_each_member's_sign": {"agree": 3, "disagree": 0}, "on_each_pair's_order": {"agree": 3, "disagree": 0}, "mean_difference": -2.23, "mean_absolute_difference_as_percent_of_the_mean_size": 16.9, "mean_absolute_difference_in_changes_between_members_as_percent_of_their_mean_size": 9.5}, "RPBE against r2SCAN": {"on_each_member's_sign": {"agree": 3, "disagree": 0}, "on_each_pair's_order": {"agree": 3, "disagree": 0}, "mean_difference": 0.567, "mean_absolute_difference_as_percent_of_the_mean_size": 10.9, "mean_absolute_difference_in_changes_between_members_as_percent_of_their_mean_size": 14.9}}}]}